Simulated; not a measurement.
{"material": "P6/mmm VB₂(10-11) on I-42d CuGaS₂(101)", "family": "metals on semiconductors and insulators", "design": {"substrate": "CuGaS2", "film": "VB2", "fit": 1}, "method": "One abrupt interface between two stoichiometric slabs in vacuum, at 0 K, with the film strained to the substrate. Indices are on the axes of each space group's standard setting. Each crystal was relaxed beforehand in r²SCAN+rVV10 in VASP. The learned potential PET-MAD ranked its faces and endings, and with D3 chose the arrangement, and but for magnetic metals and some other magnets set the film's thinning and inner displacements and each slab's far face, which DFT holds as they are. r²SCAN+rVV10 in our DFT code (PAW, 480 eV, dipole correction) relaxed up to 6 Å on each side of the interface, and the same atoms of each slab alone, for up to three pairs of endings. The values are those of the pair with the highest work of separation less the cost of its two cuts, which is the potential's less what the bare slabs gain in DFT. Band edges are those of the unstrained bulk crystals in HSE06, plus any spin–orbit shift from r²SCAN in VASP, lined up by the atoms' potentials in each slab's middle, and followed to the interface along any field there.", "check_against_measurements": {"summary": "The barriers were compared with published measurements on 249 pairs, whatever face was measured and with a pair's two barriers related by its measured gap, and were 0.45 eV off for electrons and 0.53 for holes (root mean square), with the largest misses on wide gaps. Their differences between two substrates under one metal beat predicting none, though for electrons only narrowly without the gaps of over 5 eV, but those between two metals on one substrate didn't: they were 0.44 eV off against 0.38, though 70% of those measured at 0.2 eV or more had the right sign. The works were compared with those of 62 pairs, mostly from liquid drops on ceramics or glass and then raised by 28% (the median by which the solid metals' calculated surface energies exceed their liquids' measured surface tensions), and were 0.76 J/m² too high on average, most of all on nitrides, SiC and diamond, and their differences were worse than predicting none (1.04 against 0.54 J/m²). The dipole is unchecked. Where two metals' barriers were calculated to differ by 0.65 eV or more, the measured difference was typically a third of that, so a ranking of metals is the calculation's, and may not hold in real contacts. The 25 electron barriers that were calculated at 0.6 eV or less, with 1.5 eV or more for holes, were 0.5 eV too low on average. About a fifth of the library was added after this comparison: most of its magnets, ordered alloys and semimetals, every crystal of over 24 atoms, and those with Pr, Nd or a noble gas. Eleven electron barriers with those metals, seven of them Cr's, were then 0.77 eV off, or 0.43 without Cr on BN, which was 2.2 eV too low. Three more were stopped unfinished.", "properties": {"electron barrier": {"bar": "missed, with an error in a change of substrate of 0.63 eV, against a bar of 0.40 and 1.31 for predicting no change", "least_change_taken_as_resolved": "0.65 eV"}, "hole barrier": {"bar": "missed, with an error in a change of substrate of 0.80 eV, against a bar of 0.40 and 1.71 for predicting no change", "least_change_taken_as_resolved": "0.8 eV"}}, "failed": {"a barrier's change between two metals on one substrate": "an error of 0.44 eV, against a bar of 0.40 and 0.38 for predicting no change", "work of separation": "an error in a change of 1.04 J/m², against a bar of 0.45 and 0.54 for predicting no change"}}, "known_limit": "Against measurements of liquid metals on crystals with a gap, this method's works of separation did worse than predicting no change. They are those of ideal, clean faces, and can be many times the measured ones, above all on diamond, SiC and nitrides. Our DFT code often warns that a k-mesh, which is shifted off Γ, lacks the crystal's symmetry. For 107 bulk crystals with that warning, the HSE06 gaps were within 0.1 eV of VASP's. Its effect on the slabs is untested.", "warnings": ["Nothing tests how far the two crystals would react in time, or whether this interface could be grown. Other faces, endings or oxygen contents can give very different values."], "caution": "Some of these results are doubtful; see the notes after them.", "substrate": {"formula": "CuGaS2", "space_group": "I-42d", "lattice_lengths_A": [5.306, 5.306, 10.462], "face": "(101)", "cells_in_the_ending": 1, "outer_planes_before_relaxing": "Cu, S at 0.6 Å, Cu at 1.2 Å, S at 1.8 Å", "on_the_relaxed_bare_face": "each element's outermost atom lies at a depth of 0.0 Å for S, 0.5 Å for Cu and 2.0 Å for Ga", "hse06_gap_eV": 2.18, "r2scan_rvv10_gap_without_spin_orbit_coupling_eV": 1.28, "spin_orbit_coupling_included": true, "bare_ionisation_energy_eV": 5.91, "bare_electron_affinity_eV": 3.73}, "film": {"formula": "VB2", "space_group": "P6/mmm", "lattice_lengths_A": [2.986, 2.986, 3.008], "face": "(10-11)", "cells_in_the_ending": 1, "outer_planes_before_relaxing": "B, V at 0.3 Å, B at 0.7 Å, B at 2.0 Å", "on_the_relaxed_bare_face": "each element's outermost atom lies at a depth of 0.0 Å for B and 0.4 Å for V", "note": "The lattice lengths are the unstrained crystal's, and the bare levels the strained film's.", "bare_work_function_eV": 4.74}, "fit": "8 cells of VB₂(10-11) on 3 of CuGaS₂(101), with [14-5-6] along [1-3-1], in 93.4 Å² and 264 atoms; the film is strained by +0.3% and −1.8% in the plane and +0.4% along its normal", "values": {"electron_barrier_eV": 1.18, "hole_barrier_eV": 1.01, "work_of_separation_J_per_m2": 1.22, "shortest_distance_across_A": 1.82, "interface_dipole_eV": -0.17}, "standard_errors": {}, "definitions": {"electron_barrier_eV": "The substrate's conduction edge less the Fermi level.", "hole_barrier_eV": "The Fermi level less the substrate's valence edge.", "work_of_separation_J_per_m2": "The energy to part the interface into two relaxed slabs, with the film still strained.", "shortest_distance_across_A": "The shortest distance between an atom of the substrate and one of the film.", "interface_dipole_eV": "How far joining raises the film's levels against the substrate's, from where a common vacuum level puts them."}, "search": ["the learned potential PET-MAD, with D3's dispersion, relaxed 32 placings of 2 pairs of endings, and has a work of separation of 1.50 J/m² for this one", "CuGaS₂ ends, before relaxing and in one cell of its face, in Cu, S at 0.6 Å, Cu at 1.2 Å, S at 1.8 Å", "VB₂ ends, before relaxing and in one cell of its face, in B, V at 0.3 Å, B at 0.7 Å, B at 2.0 Å"], "other_endings": ["in the same DFT with CuGaS₂ ending in S, Ga at 0.6 Å, S at 1.2 Å, Ga at 1.8 Å, which ranks 0.23 J/m² behind: electron barrier 1.24 eV, hole barrier 0.95 eV, dipole −0.42 eV and work of separation 0.99 J/m², with a bare ionisation energy of 6.10 eV for CuGaS₂ and B–S nearest across (its joined cell's furthest atom, of S, moved 0.63 Å; less sure, for the start of a reaction or of mixing)"], "bonding": "shortest distance across 1.82 Å (B–S, the film's atom first); contacts within 1.17 times their covalent radii and 0.7 Å of both atoms' shortest: B–S 2.1 per nm² at 1.82–1.88 Å, B–Cu 11.8 per nm² at 2.03–2.41 Å, V–S 4.3 per nm² at 2.36–2.57 Å, V–Cu 3.2 per nm² at 2.64–2.84 Å", "structure": {"cell_A": [[7.958, 5.865, 0.0], [-7.958, 5.865, 0.0], [0.0, 0.0, 48.0]], "symbols": "S Ga S Ga S Cu S Cu S Ga S Ga S Cu S Cu S Ga S Ga S Cu S Cu S Ga S Ga S Cu S Cu S Ga S Ga S Cu S Cu S Ga S Ga S Cu S Cu S Ga S Ga S Cu S Cu S Ga S Ga S Cu S Cu S Ga S Ga S Cu S Cu S Ga S Ga S Cu S Cu S Ga S Ga S Cu S Cu S Ga S Ga S Cu S Cu S Ga S Ga S Cu S Cu S Ga S Ga S Cu S Cu S Ga S Ga S Cu S Cu B V B B V B B V B B V B B V B B V B B V B B V B B V B B V B B V B B V B B V B B V B B V B B V B B V B B V B B V B B V B B V B B V B B V B B V B B V B B V B B V B B V B B V B B V B B V B B V B B V B B V B B V B B V B B V B B V B B V B B V B B V B B V B B V B B V B B V B B V B B V B B V B", "substrate_atoms": 120, "positions_from_the_learned_potential_A": [[-6.63, 5.03, 6.69], [-0.38, 6.64, 7.82], [-1.39, 8.6, 7.68], [-0.01, 10.26, 8.37], [1.4, 6.24, 9.1], [2.75, 8.04, 9.56], [1.31, 9.74, 10.2], [-5.34, 5.65, 10.78], [-1.33, 7.43, 11.39], [-0.0, 9.2, 11.98], [-3.98, 5.1, 12.57], [2.65, 6.86, 13.17], [1.33, 8.63, 13.76], [-5.31, 4.53, 14.35], [-1.32, 6.3, 14.94], [-0.0, 8.06, 15.53], [-3.98, 3.96, 16.12], [-0.0, 11.6, 16.71], [1.32, 7.5, 17.31], [2.65, 9.26, 17.9], [-6.63, 5.17, 18.49], [-0.0, 6.93, 19.08], [-1.32, 8.7, 19.67], [-0.0, 10.46, 20.26], [1.33, 6.36, 20.85], [2.65, 8.13, 21.45], [1.32, 9.9, 22.04], [-5.31, 5.8, 22.63], [-1.33, 7.57, 23.22], [-0.0, 9.33, 23.81], [-4.02, 5.21, 24.43], [2.68, 7.0, 25.03], [1.32, 8.76, 25.59], [-5.38, 4.72, 26.23], [-1.31, 6.36, 26.68], [-0.12, 8.22, 27.26], [-3.97, 3.88, 27.81], [-2.21, 5.2, 28.43], [0.96, 8.04, 29.34], [3.32, 8.26, 29.43], [3.98, 5.03, 6.69], [-5.69, 6.64, 7.82], [1.27, 2.74, 7.68], [2.64, 4.39, 8.37], [-3.9, 6.24, 9.1], [-2.55, 8.04, 9.56], [3.97, 3.87, 10.2], [5.27, 5.65, 10.78], [1.33, 1.57, 11.39], [2.65, 3.33, 11.98], [6.63, 5.1, 12.57], [-2.65, 6.86, 13.17], [-3.98, 8.63, 13.76], [5.31, 4.53, 14.35], [-6.63, 6.3, 14.94], [2.65, 2.2, 15.53], [-1.33, 9.83, 16.12], [2.65, 5.73, 16.71], [-3.98, 7.5, 17.31], [-2.65, 9.26, 17.9], [3.98, 5.17, 18.49], [-5.31, 6.93, 19.08], [1.33, 2.83, 19.67], [2.65, 4.6, 20.26], [-3.98, 6.36, 20.85], [-2.65, 8.13, 21.45], [3.98, 4.03, 22.04], [5.31, 5.8, 22.63], [1.33, 1.7, 23.22], [2.65, 3.47, 23.81], [6.68, 5.29, 24.4], [-2.69, 6.99, 24.95], [-4.01, 8.73, 25.53], [5.25, 4.64, 26.06], [-6.51, 6.5, 27.07], [2.99, 2.53, 27.67], [-1.38, 10.02, 27.85], [-7.88, 5.83, 28.87], [-3.09, 6.91, 29.44], [-3.11, 9.28, 29.08], [-1.33, 5.03, 6.69], [4.92, 6.64, 7.82], [3.92, 8.6, 7.68], [-2.66, 4.39, 8.37], [6.71, 6.24, 9.1], [0.1, 2.17, 9.56], [-1.34, 3.87, 10.2], [-0.03, 5.65, 10.78], [3.98, 7.43, 11.39], [-2.65, 3.33, 11.98], [1.32, 5.1, 12.57], [-0.0, 1.0, 13.17], [-1.33, 2.77, 13.76], [-0.0, 4.53, 14.35], [3.98, 6.3, 14.94], [-2.65, 2.2, 15.53], [1.33, 3.96, 16.12], [-2.65, 5.73, 16.71], [-1.33, 1.63, 17.31], [-0.0, 3.4, 17.9], [-1.33, 5.17, 18.49], [5.31, 6.93, 19.08], [3.98, 8.7, 19.67], [-2.65, 4.6, 20.26], [6.63, 6.36, 20.85], [-0.0, 2.27, 21.45], [-1.33, 4.03, 22.04], [-0.0, 5.8, 22.63], [3.98, 7.57, 23.22], [-2.65, 3.47, 23.81], [1.36, 5.25, 24.36], [0.22, 1.06, 25.17], [-1.21, 2.85, 25.45], [0.08, 4.63, 26.14], [3.9, 6.31, 26.85], [-2.64, 2.2, 27.07], [1.33, 4.21, 27.98], [3.14, 5.39, 29.23], [-1.46, 1.8, 28.92], [-0.39, 3.74, 29.41], [-1.2, 8.13, 41.31], [1.17, 8.13, 40.87], [-0.55, 6.66, 40.86], [0.5, 6.66, 39.37], [-1.2, 8.13, 39.0], [1.08, 8.13, 38.71], [-1.78, 6.66, 37.4], [0.48, 6.66, 37.07], [-1.23, 8.13, 36.74], [-0.1, 8.13, 35.43], [-1.81, 6.66, 35.12], [0.46, 6.66, 34.79], [-2.39, 8.13, 33.5], [-0.12, 8.13, 33.17], [-1.82, 6.66, 32.83], [-0.73, 6.65, 31.45], [-2.44, 8.11, 31.35], [-0.24, 8.13, 30.8], [2.78, 9.59, 41.31], [-2.81, 3.73, 40.87], [3.43, 8.13, 40.86], [4.48, 8.13, 39.37], [2.78, 9.59, 39.0], [-2.9, 3.73, 38.71], [2.19, 8.13, 37.4], [4.46, 8.13, 37.07], [2.75, 9.59, 36.74], [-4.08, 3.73, 35.43], [2.17, 8.13, 35.12], [4.44, 8.13, 34.79], [1.58, 9.59, 33.48], [-4.1, 3.72, 33.17], [2.14, 8.13, 32.81], [3.3, 8.13, 31.5], [1.53, 9.6, 31.28], [-4.06, 3.75, 30.91], [-1.2, 5.19, 41.31], [1.17, 5.19, 40.87], [-0.55, 3.73, 40.86], [0.5, 3.73, 39.37], [-1.2, 5.19, 39.0], [1.08, 5.19, 38.71], [-1.78, 3.73, 37.4], [0.48, 3.73, 37.07], [-1.23, 5.19, 36.74], [-0.1, 5.2, 35.43], [-1.81, 3.73, 35.12], [0.46, 3.73, 34.8], [-2.4, 5.19, 33.48], [-0.12, 5.19, 33.18], [-1.84, 3.72, 32.82], [-0.7, 3.73, 31.49], [-2.42, 5.2, 31.28], [-0.13, 5.21, 30.87], [2.78, 6.66, 41.31], [5.15, 6.66, 40.87], [3.43, 5.19, 40.86], [4.48, 5.19, 39.37], [2.78, 6.66, 39.0], [5.06, 6.66, 38.71], [2.19, 5.2, 37.4], [4.46, 5.19, 37.07], [2.75, 6.66, 36.74], [3.88, 6.66, 35.43], [2.17, 5.2, 35.12], [4.44, 5.2, 34.78], [1.58, 6.66, 33.48], [3.85, 6.66, 33.15], [2.16, 5.2, 32.82], [3.24, 5.2, 31.4], [1.54, 6.66, 31.29], [3.87, 6.66, 30.82], [-1.2, 2.26, 41.31], [1.17, 2.26, 40.87], [-0.55, 0.8, 40.86], [0.5, 0.8, 39.37], [-1.2, 2.26, 39.0], [1.08, 2.26, 38.71], [6.17, 6.66, 37.4], [0.48, 0.8, 37.07], [-1.23, 2.26, 36.74], [-0.1, 2.26, 35.43], [6.15, 6.66, 35.12], [0.46, 0.79, 34.8], [-2.4, 2.26, 33.48], [-0.13, 2.27, 33.21], [6.13, 6.66, 32.82], [-0.71, 0.79, 31.47], [-2.41, 2.24, 31.23], [-0.03, 2.26, 30.97], [2.78, 3.73, 41.31], [-2.81, 9.59, 40.87], [-4.53, 8.13, 40.86], [-3.48, 8.13, 39.37], [2.78, 3.73, 39.0], [5.06, 3.73, 38.71], [2.19, 2.26, 37.4], [-3.5, 8.13, 37.07], [2.75, 3.73, 36.74], [3.88, 3.73, 35.43], [2.17, 2.26, 35.13], [-3.52, 8.13, 34.79], [1.59, 3.73, 33.5], [3.87, 3.73, 33.17], [2.15, 2.26, 32.85], [-4.77, 8.14, 31.45], [1.53, 3.74, 31.34], [3.8, 3.71, 30.8], [6.76, 5.19, 41.31], [-6.79, 5.19, 40.87], [-0.55, 9.59, 40.86], [0.5, 9.59, 39.37], [6.76, 5.19, 39.0], [-6.88, 5.19, 38.71], [-1.78, 9.59, 37.4], [0.48, 9.59, 37.07], [6.73, 5.19, 36.74], [-0.1, 11.06, 35.43], [-1.81, 9.6, 35.12], [0.46, 9.59, 34.79], [5.56, 5.2, 33.47], [-0.12, 11.06, 33.18], [-1.82, 9.6, 32.82], [-0.76, 9.61, 31.4], [5.52, 5.2, 31.29], [-0.14, 11.06, 30.85], [-5.18, 6.66, 41.31], [-2.81, 6.66, 40.87], [-4.53, 5.19, 40.86], [-3.48, 5.19, 39.37], [-5.17, 6.66, 39.0], [-2.9, 6.66, 38.71], [-5.76, 5.2, 37.4], [-3.5, 5.19, 37.07], [-5.2, 6.66, 36.74], [-4.08, 6.66, 35.43], [-5.78, 5.19, 35.12], [-3.52, 5.2, 34.79], [-6.37, 6.66, 33.5], [-4.09, 6.66, 33.17], [-5.79, 5.2, 32.82], [-4.74, 5.18, 31.4], [-6.45, 6.65, 31.34], [-4.26, 6.68, 30.82]], "relaxed_positions_A": [[-6.63, 5.03, 6.69], [-0.38, 6.64, 7.82], [-1.39, 8.6, 7.68], [-0.01, 10.26, 8.37], [1.4, 6.24, 9.1], [2.75, 8.04, 9.56], [1.31, 9.74, 10.2], [-5.34, 5.65, 10.78], [-1.33, 7.43, 11.39], [0.0, 9.2, 11.98], [-3.98, 5.1, 12.57], [2.65, 6.86, 13.17], [1.33, 8.63, 13.76], [-5.31, 4.53, 14.35], [-1.32, 6.3, 14.94], [0.0, 8.06, 15.53], [-3.98, 3.96, 16.12], [0.0, 11.6, 16.71], [1.32, 7.5, 17.31], [2.65, 9.26, 17.9], [-6.63, 5.17, 18.49], [0.0, 6.93, 19.08], [-1.32, 8.7, 19.67], [0.0, 10.46, 20.26], [1.33, 6.36, 20.85], [2.65, 8.13, 21.45], [1.32, 9.9, 22.04], [-5.31, 5.8, 22.63], [-1.33, 7.57, 23.22], [0.0, 9.33, 23.81], [-4.02, 5.2, 24.42], [2.66, 6.99, 25.02], [1.32, 8.76, 25.57], [-5.38, 4.72, 26.21], [-1.33, 6.35, 26.69], [-0.13, 8.21, 27.23], [-4.0, 3.86, 27.82], [-2.21, 5.16, 28.47], [0.94, 8.06, 29.32], [3.24, 8.25, 29.45], [3.98, 5.03, 6.69], [-5.69, 6.64, 7.82], [1.27, 2.74, 7.68], [2.64, 4.39, 8.37], [-3.9, 6.24, 9.1], [-2.55, 8.04, 9.56], [3.97, 3.87, 10.2], [5.27, 5.65, 10.78], [1.33, 1.57, 11.39], [2.65, 3.33, 11.98], [6.63, 5.1, 12.57], [-2.65, 6.86, 13.17], [-3.98, 8.63, 13.76], [5.31, 4.53, 14.35], [-6.63, 6.3, 14.94], [2.65, 2.2, 15.53], [-1.33, 9.83, 16.12], [2.65, 5.73, 16.71], [-3.98, 7.5, 17.31], [-2.65, 9.26, 17.9], [3.98, 5.17, 18.49], [-5.31, 6.93, 19.08], [1.33, 2.83, 19.67], [2.65, 4.6, 20.26], [-3.98, 6.36, 20.85], [-2.65, 8.13, 21.45], [3.98, 4.03, 22.04], [5.31, 5.8, 22.63], [1.33, 1.7, 23.22], [2.65, 3.47, 23.81], [6.68, 5.29, 24.39], [-2.69, 6.98, 24.97], [-4.0, 8.73, 25.53], [5.25, 4.64, 26.04], [-6.48, 6.51, 27.07], [3.0, 2.58, 27.7], [-1.37, 10.02, 27.84], [-7.83, 5.78, 28.86], [-3.08, 6.9, 29.44], [-3.1, 9.3, 29.1], [-1.33, 5.03, 6.69], [4.92, 6.64, 7.82], [3.92, 8.6, 7.68], [-2.66, 4.39, 8.37], [6.71, 6.24, 9.1], [0.1, 2.17, 9.56], [-1.34, 3.87, 10.2], [-0.03, 5.65, 10.78], [3.98, 7.43, 11.39], [-2.65, 3.33, 11.98], [1.32, 5.1, 12.57], [0.0, 1.0, 13.17], [-1.33, 2.77, 13.76], [0.0, 4.53, 14.35], [3.98, 6.3, 14.94], [-2.65, 2.2, 15.53], [1.33, 3.96, 16.12], [-2.65, 5.73, 16.71], [-1.33, 1.63, 17.31], [0.0, 3.4, 17.9], [-1.33, 5.17, 18.49], [5.31, 6.93, 19.08], [3.98, 8.7, 19.67], [-2.65, 4.6, 20.26], [6.63, 6.36, 20.85], [0.0, 2.27, 21.45], [-1.33, 4.03, 22.04], [0.0, 5.8, 22.63], [3.98, 7.57, 23.22], [-2.65, 3.47, 23.81], [1.36, 5.24, 24.37], [0.22, 1.08, 25.18], [-1.23, 2.86, 25.45], [0.06, 4.63, 26.14], [3.89, 6.29, 26.83], [-2.65, 2.2, 27.08], [1.3, 4.23, 28.0], [3.17, 5.41, 29.23], [-1.46, 1.77, 28.91], [-0.42, 3.7, 29.43], [-1.19, 8.13, 41.36], [1.18, 8.13, 40.93], [-0.54, 6.66, 40.92], [0.51, 6.66, 39.42], [-1.19, 8.13, 39.05], [1.09, 8.13, 38.76], [-1.78, 6.66, 37.45], [0.49, 6.66, 37.12], [-1.22, 8.13, 36.79], [-0.09, 8.13, 35.49], [-1.8, 6.66, 35.17], [0.47, 6.67, 34.83], [-2.38, 8.13, 33.54], [-0.11, 8.14, 33.22], [-1.81, 6.66, 32.85], [-0.71, 6.66, 31.48], [-2.43, 8.11, 31.36], [-0.2, 8.13, 30.81], [2.79, 9.6, 41.36], [-2.8, 3.73, 40.93], [3.44, 8.13, 40.92], [4.49, 8.13, 39.42], [2.79, 9.6, 39.05], [-2.89, 3.73, 38.76], [2.2, 8.13, 37.45], [4.47, 8.13, 37.12], [2.76, 9.6, 36.79], [-4.07, 3.73, 35.49], [2.18, 8.13, 35.16], [4.44, 8.13, 34.82], [1.59, 9.6, 33.51], [-4.08, 3.73, 33.2], [2.15, 8.13, 32.84], [3.3, 8.14, 31.52], [1.52, 9.59, 31.3], [-4.06, 3.75, 30.93], [-1.19, 5.2, 41.36], [1.18, 5.2, 40.93], [-0.54, 3.73, 40.92], [0.51, 3.73, 39.42], [-1.19, 5.2, 39.05], [1.09, 5.2, 38.76], [-1.78, 3.73, 37.45], [0.49, 3.73, 37.12], [-1.22, 5.2, 36.79], [-0.09, 5.2, 35.49], [-1.81, 3.73, 35.18], [0.47, 3.73, 34.84], [-2.39, 5.2, 33.51], [-0.1, 5.2, 33.2], [-1.83, 3.72, 32.85], [-0.71, 3.74, 31.51], [-2.43, 5.22, 31.3], [-0.12, 5.21, 30.89], [2.79, 6.66, 41.36], [5.16, 6.66, 40.93], [3.44, 5.2, 40.92], [4.49, 5.2, 39.42], [2.79, 6.66, 39.05], [5.07, 6.66, 38.76], [2.2, 5.2, 37.45], [4.47, 5.2, 37.12], [2.76, 6.66, 36.79], [3.89, 6.66, 35.49], [2.18, 5.2, 35.18], [4.45, 5.2, 34.82], [1.59, 6.66, 33.52], [3.87, 6.66, 33.16], [2.17, 5.2, 32.84], [3.24, 5.19, 31.4], [1.53, 6.67, 31.32], [3.88, 6.66, 30.85], [-1.19, 2.26, 41.36], [1.18, 2.26, 40.93], [-0.54, 0.8, 40.92], [0.51, 0.8, 39.42], [-1.19, 2.27, 39.05], [1.09, 2.27, 38.76], [6.18, 6.66, 37.45], [0.49, 0.8, 37.12], [-1.22, 2.27, 36.79], [-0.09, 2.27, 35.49], [6.15, 6.67, 35.17], [0.47, 0.8, 34.83], [-2.38, 2.26, 33.52], [-0.1, 2.27, 33.24], [6.14, 6.66, 32.85], [-0.72, 0.79, 31.48], [-2.41, 2.23, 31.25], [-0.04, 2.26, 31.0], [2.79, 3.73, 41.36], [-2.8, 9.6, 40.93], [-4.52, 8.13, 40.92], [-3.47, 8.13, 39.42], [2.79, 3.73, 39.05], [5.07, 3.73, 38.76], [2.2, 2.27, 37.45], [-3.49, 8.13, 37.12], [2.76, 3.73, 36.79], [3.89, 3.73, 35.49], [2.18, 2.27, 35.18], [-3.51, 8.13, 34.82], [1.6, 3.74, 33.54], [3.89, 3.73, 33.19], [2.17, 2.27, 32.87], [-4.75, 8.14, 31.47], [1.53, 3.73, 31.36], [3.82, 3.71, 30.82], [6.77, 5.2, 41.36], [-6.78, 5.2, 40.93], [-0.54, 9.6, 40.92], [0.51, 9.6, 39.42], [6.77, 5.2, 39.05], [-6.87, 5.2, 38.76], [-1.78, 9.6, 37.45], [0.49, 9.6, 37.12], [6.74, 5.2, 36.79], [-0.09, 11.06, 35.49], [-1.8, 9.6, 35.18], [0.47, 9.6, 34.82], [5.57, 5.2, 33.52], [-0.1, 11.06, 33.19], [-1.8, 9.6, 32.85], [-0.76, 9.6, 31.42], [5.51, 5.19, 31.33], [-0.13, 11.06, 30.86], [-5.17, 6.66, 41.36], [-2.8, 6.66, 40.93], [-4.52, 5.2, 40.92], [-3.47, 5.2, 39.42], [-5.17, 6.66, 39.05], [-2.89, 6.66, 38.76], [-5.75, 5.2, 37.45], [-3.49, 5.2, 37.12], [-5.2, 6.66, 36.79], [-4.07, 6.66, 35.49], [-5.78, 5.19, 35.17], [-3.51, 5.2, 34.83], [-6.36, 6.66, 33.53], [-4.09, 6.67, 33.2], [-5.79, 5.2, 32.84], [-4.73, 5.19, 31.4], [-6.45, 6.66, 31.35], [-4.24, 6.68, 30.83]], "largest_force_eV_per_A": 0.012}, "notes_on_the_results": {"warnings": ["The joined cell has rearranged, moving an atom of Cu in CuGaS₂ by 1.3 Å, and another search could end elsewhere."]}, "run_times": ["structure search with the learned potential PET-MAD and D3 (264 atoms): 566 s on 16 vCPUs (AMD EPYC).", "r²SCAN+rVV10 potentials and edges of a bulk crystal in our DFT code (8 atoms): 7 s on 16 vCPUs (AMD EPYC).", "HSE06 band edges of a bulk crystal in our DFT code (8 atoms): 11 s on 16 vCPUs (AMD EPYC).", "r²SCAN+rVV10 relaxation of a slab in our DFT code, 5 runs (120 to 264 atoms): 122 to 927 s each on 16 vCPUs (Intel Xeon).", "r²SCAN+rVV10 single point of a slab in our DFT code, 2 runs (264 atoms): 504 to 609 s each on 60 vCPUs (Intel Xeon).", "r²SCAN+rVV10 single point of a slab in our DFT code, 3 runs (120 to 144 atoms): 187 to 349 s each on 16 vCPUs (Intel Xeon)."]}